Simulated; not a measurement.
{"reaction": "Ga(CH3)2F + HF → Ga(CH3)F2 + CH4", "what": "Protolysis in the gas: the F of HF takes the place of CH3 on Ga, and that leaves with its H.", "about": "One reaction of two uncharged molecules in the gas. The first is a precursor for atomic layer or chemical vapour deposition, a fragment of one or the product of its earlier exchanges, and the other a co-reactant, etchant, by-product or radical that it may meet. Such reactions run where doses overlap, and are only analogues of those on a surface. The reaction was listed by rule, so the same pair may react faster in another way, and its molecules may never have been made. Each is taken as a monomer, though some, such as BH3 and many of Al's, dimerise. Formulas show which atoms are joined, and no multiple bonds.", "method": {"program": "PySCF 2.15.1, in Gaussian basis sets with density fitting. Elements beyond Kr have scalar-relativistic core potentials, and lighter ones no relativity.", "search": "The learned potential OrbMol-v2 searched each molecule's shapes, conformers and spins. It sought the path from random guesses with the bonds half made, and by drawing the free molecules together, and followed each saddle down on both sides. Isomers of one complex are taken to interconvert freely.", "structures": "The lowest few forms of each molecule and the lowest path's saddles were relaxed in ωB97X-D3(BJ), in def2-TZVP with def2-SVP on C and H. So were that path's intermediates, and the reactants' complex and the deepest one where the potential binds them by over 34 kJ/mol, in one whole spin. That functional also gave the harmonic vibrations (by finite differences), the dipoles, the Mayer bond orders and the Hirshfeld charges, whose free atoms are spherical, spin-restricted Hartree–Fock ones.", "energies": "Single points on those structures in def2-TZVPD, with no counterpoise correction. ωB97M-V is the main method, and each molecule has the spin that is lowest in it. Open shells are unrestricted, and so is a singlet saddle, pair's complex or molecule with a partly filled d shell, where ωB97X-D3(BJ) finds that lower. Those states were tested for stability only in that functional, from which the others start. The d⁰ molecules of Cr, Ru and Os were tested too, unless a doubt says otherwise, but are taken as open shells only where all four functionals prefer that by 8 kJ/mol or more, since exact exchange favours it. Other singlet molecules are restricted and untested. r²SCAN has no exact exchange, and usually puts barriers too low. Spin–orbit coupling is left out, but for the levels of free O, OH and halogen atoms, which are from separate first-order PBE0 runs in our DFT code.", "CCSD(T)": "On restricted Hartree–Fock orbitals with a frozen core, in def2-TZVPP, plus MP2's change on going to def2-QZVPP. It isn't extrapolated to a complete basis. Transition metals' outer s and p shells, and the d shells of Ga to Br and In to I, are correlated in these valence bases with no counterpoise correction, which overbinds their saddles and complexes (by up to 26 kJ/mol, or 39%, in a few tests in MP2).", "thermal_terms": "Ideal gases at 1 bar, of rigid rotors with unscaled harmonic vibrations, each in one conformer. The entropy of modes under about 100 cm⁻¹ is damped by Grimme's formula. All the methods share these terms.", "rates": "Transition-state theory from the free reactants over each saddle, with Eckart's tunnelling. That is in series with their meeting, as hard spheres 5 Å across, and with the products' parting, by detailed balance with such a meeting (or for a single product, with its falling apart at kT/h). They're forward rates, in the limit of high pressure, with any complex in a steady state. An error of 10 kJ/mol changes one eightfold at 300 °C. The shared entropies' error can be tenfold too, and isn't in the spread."}, "known_errors": ["Against measurements on small molecules, ωB97M-V missed three of our five marks. Its reaction enthalpies are off by 7 kJ/mol on average (8%) in 27 cases with no transition metal, which passed, and by 20 (24%) in 14 with one, which missed. Its 16 rates of abstraction are off threefold on average, which passed. Its 12 other rates are off twentyfold, and their changes between like cases by 106%, which missed. The worst are its only two of transition metals: Ti(NMe2)4 with NH3 is ten million times too slow, for no known reason, and Fe(CO)4 with H2, which changes spin, 20,000 times too fast. Its 20 activation energies are off by 7 kJ/mol (42%), which missed. In that order CCSD(T), which lacks that Ti case, is off by 6%, 16%, elevenfold, eightfold and 21%. Four more cases have no calculated rate. Nearly all the rates are of silanes and germanes, and none is of Mo, W, Ru, Rh or Ir, nor of an exchange between centres, a silylation, an addition to an oxo or a transfer of O.", "In 47 random cases with a rate, most of them small, a separate search from other random starts gave one over ten times higher in 1 (2%), by 300,000 times, and over ten times lower in 2.", "DFT refines only the potential's lowest saddle for a stage, unless that fails. "], "molecules": {"Ga(CH3)2F": {"spin": "singlet", "reacting_bonds": ["Ga–C 1.95 Å, order 1.07"], "charges_e": ["Ga +0.59"], "dipole_D": 2.86, "symmetry_number": 2}, "HF": {"spin": "singlet", "reacting_bonds": ["H–F 0.93 Å, order 0.97"], "dipole_D": 1.9, "symmetry_number": 1}, "Ga(CH3)F2": {"spin": "singlet", "reacting_bonds": ["Ga–F 1.75 Å, order 0.99"], "charges_e": ["Ga +0.69"], "dipole_D": 3.56, "symmetry_number": 2}, "CH4": {"spin": "singlet", "reacting_bonds": ["H–C 1.10 Å, order 1.00"], "dipole_D": 0.0, "symmetry_number": 12}}, "reaction_enthalpy_at_298_K_kJ_mol": {"ωB97M-V": -99.0, "PW6B95-D3(BJ)": -103.0, "PBE0-D3(BJ)": -95.1, "r²SCAN-D4": -106.3, "CCSD(T)": -95.1, "range": "11.2 kJ/mol, 11% of their mean size", "signs": "agree"}, "of_which_zero_point_kJ_mol": 5.5, "reaction_entropy_at_298_K_J_mol_K": -11.4, "ωB97M-V_reaction_free_energy_at_1_bar_kJ_mol": {"100 °C": -95.0, "200 °C": -94.0, "300 °C": -92.9, "400 °C": -91.6}, "paths": [{"whole_spin": "singlet", "tries": 192, "path": "The lowest found. A lower one may exist.", "stages": [{"saddle_between": "the reactants' complex and the products' complex, by descents in DFT", "imaginary_mode_cm-1": "1039i", "enthalpy_over_the_free_reactants_at_298_K_kJ_mol": {"ωB97M-V": 26.5, "PW6B95-D3(BJ)": 28.1, "PBE0-D3(BJ)": 20.5, "r²SCAN-D4": 6.6, "CCSD(T)": 33.9, "range": "27.3 kJ/mol, 118% of their mean size", "signs": "agree"}, "of_which_zero_point_kJ_mol": -0.4, "entropy_at_298_K_J_mol_K": -142.7, "parting": ["Ga–C 2.12 Å, order 0.66", "H–F 1.15 Å, order 0.45"], "forming": ["Ga–F 2.02 Å, order 0.45", "H–C 1.45 Å, order 0.40"], "charge_on_the_first_reactants_atoms_e": 0.09, "structure_Å": "Ga 0.00 0.00 0.00; C 0.64 0.94 1.57; H 0.43 0.35 2.48; H 1.72 1.12 1.50; H 0.12 1.90 1.67; C 1.06 -1.62 -0.85; H 0.27 -2.36 -0.65; H 1.92 -1.79 -0.18; H 1.40 -1.87 -1.87; F -1.71 -0.31 -0.29; F 0.69 0.74 -1.74; H 0.97 -0.36 -1.55"}], "lowest_complexes_found": [{"what": "the reactants' complex", "enthalpy_over_the_free_reactants_at_298_K_kJ_mol": {"ωB97M-V": -49.0, "PW6B95-D3(BJ)": -45.8, "PBE0-D3(BJ)": -47.5, "r²SCAN-D4": -55.7, "range": "9.9 kJ/mol, 20% of their mean size", "signs": "agree"}, "entropy_at_298_K_J_mol_K": -130.5, "parting": ["Ga–C 1.95 Å, order 1.07", "H–F 0.98 Å, order 0.80"], "forming": ["Ga–F 2.27 Å, order 0.24", "H–C 3.36 Å, order 0.00"], "other_bonds_between_the_two": ["F–H 1.52 Å, order 0.17"], "charge_on_the_first_reactants_atoms_e": -0.01}]}], "rates": {"°C": [100, 200, 300, 400], "log10_rate_constant_cm3_per_molecule_and_s": {"ωB97M-V": [-17.2, -16.4, -15.8, -15.3], "PW6B95-D3(BJ)": [-17.5, -16.5, -15.9, -15.4], "PBE0-D3(BJ)": [-16.4, -15.7, -15.2, -14.8], "r²SCAN-D4": [-14.5, -14.2, -14.0, -13.8], "CCSD(T)": [-18.3, -17.2, -16.4, -15.9], "range": [3.8, 3.0, 2.4, 2.1]}, "ωB97M-V_log10_chance_per_collision": [-8.0, -7.2, -6.6, -6.2], "ωB97M-V_limited_at_300_°C_by": "a saddle", "ωB97M-V_tunnelling_factor_at_the_highest_saddle": [2.1, 1.6, 1.3, 1.2]}, "run_times": ["search over shapes, conformers and spins, with the learned potential OrbMol-v2, 4 runs (2 to 10 atoms): 9 to 21 s each on 4 vCPUs (AMD EPYC, Intel Xeon).", "ωB97X-D3(BJ) relaxations and vibrations, and single points in four functionals, in PySCF, 4 runs (2 to 10 atoms): 10 to 203 s each on 4 vCPUs (AMD EPYC, Intel Xeon).", "search for a reaction's path, with the learned potential OrbMol-v2, 2 runs (12 atoms): 209 to 431 s each on 16 vCPUs (AMD EPYC).", "ωB97X-D3(BJ) saddle search and vibrations, and single points in four functionals, in PySCF (12 atoms): 1,146 s on 8 vCPUs (AMD EPYC).", "ωB97X-D3(BJ) relaxation of a complex, its vibrations, and single points in four functionals, in PySCF (12 atoms): 506 s on 8 vCPUs (Intel Xeon).", "CCSD(T) in a triple-zeta basis, and MP2 in that and a quadruple-zeta one, in PySCF (12 atoms): 1,293 s on 16 vCPUs (Intel Xeon).", "CCSD(T) in a triple-zeta basis, and MP2 in that and a quadruple-zeta one, in PySCF, 2 runs (7 to 10 atoms): 100 to 202 s each on 8 vCPUs (AMD EPYC).", "CCSD(T) in a triple-zeta basis, and MP2 in that and a quadruple-zeta one, in PySCF, 2 runs (2 to 5 atoms): 4 to 7 s each on 4 vCPUs (AMD EPYC)."]}